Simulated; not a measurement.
{"reaction": "Mo((CH3)3CN)2(N(CH3)2)2 + OH → Mo((CH3)3CN)2(CH3NCH2)(N(CH3)2) + H2O", "what": "Abstraction in the gas: OH takes H from C.", "abbreviations": {"(CH3)3CN": "tert-butylimido, bound by N"}, "about": "One reaction of two uncharged molecules in the gas. The first is a precursor for atomic layer or chemical vapour deposition, a fragment of one or the product of its earlier exchanges, and the other a co-reactant, etchant, by-product or radical that it may meet. Such reactions run where doses overlap, and are only analogues of those on a surface. The reaction was listed by rule, so the same pair may react faster in another way, and its molecules may never have been made. Each is taken as a monomer, though some, such as BH3 and many of Al's, dimerise. Formulas show which atoms are joined, and no multiple bonds.", "method": {"program": "PySCF 2.15.1, in Gaussian basis sets with density fitting. Elements beyond Kr have scalar-relativistic core potentials, and lighter ones no relativity.", "search": "The learned potential OrbMol-v2 searched each molecule's shapes, conformers and spins. It sought the path from random guesses with the bonds half made, and by drawing the free molecules together, and followed each saddle down on both sides. Isomers of one complex are taken to interconvert freely.", "structures": "The lowest few forms of each molecule and the lowest path's saddles were relaxed in ωB97X-D3(BJ), in def2-TZVP with def2-SVP on C and H. So were that path's intermediates, and the reactants' complex and the deepest one where the potential binds them by over 34 kJ/mol, in one whole spin. That functional also gave the harmonic vibrations (by finite differences), the dipoles, the Mayer bond orders and the Hirshfeld charges, whose free atoms are spherical, spin-restricted Hartree–Fock ones.", "energies": "Single points on those structures in def2-TZVPD, with no counterpoise correction. ωB97M-V is the main method, and each molecule has the spin that is lowest in it. Open shells are unrestricted, and so is a singlet saddle, pair's complex or molecule with a partly filled d shell, where ωB97X-D3(BJ) finds that lower. Those states were tested for stability only in that functional, from which the others start. The d⁰ molecules of Cr, Ru and Os were tested too, unless a doubt says otherwise, but are taken as open shells only where all four functionals prefer that by 8 kJ/mol or more, since exact exchange favours it. Other singlet molecules are restricted and untested. r²SCAN has no exact exchange, and usually puts barriers too low. Spin–orbit coupling is left out, but for the levels of free O, OH and halogen atoms, which are from separate first-order PBE0 runs in our DFT code.", "thermal_terms": "Ideal gases at 1 bar, of rigid rotors with unscaled harmonic vibrations, each in one conformer. The entropy of modes under about 100 cm⁻¹ is damped by Grimme's formula. All the methods share these terms.", "rates": "Transition-state theory from the free reactants over each saddle, with Eckart's tunnelling. That is in series with their meeting, as hard spheres 5 Å across, and with the products' parting, by detailed balance with such a meeting (or for a single product, with its falling apart at kT/h). They're forward rates, in the limit of high pressure, with any complex in a steady state. An error of 10 kJ/mol changes one eightfold at 300 °C. The shared entropies' error can be tenfold too, and isn't in the spread."}, "known_errors": ["Against measurements on small molecules, ωB97M-V missed three of our five marks. Its reaction enthalpies are off by 7 kJ/mol on average (8%) in 27 cases with no transition metal, which passed, and by 20 (24%) in 14 with one, which missed. Its 16 rates of abstraction are off threefold on average, which passed. Its 12 other rates are off twentyfold, and their changes between like cases by 106%, which missed. The worst are its only two of transition metals: Ti(NMe2)4 with NH3 is ten million times too slow, for no known reason, and Fe(CO)4 with H2, which changes spin, 20,000 times too fast. Its 20 activation energies are off by 7 kJ/mol (42%), which missed. In that order CCSD(T), which lacks that Ti case, is off by 6%, 16%, elevenfold, eightfold and 21%. Four more cases have no calculated rate. Nearly all the rates are of silanes and germanes, and none is of Mo, W, Ru, Rh or Ir, nor of an exchange between centres, a silylation, an addition to an oxo or a transfer of O.", "In 47 random cases with a rate, most of them small, a separate search from other random starts gave one over ten times higher in 1 (2%), by 300,000 times, and over ten times lower in 2.", "DFT refines only the potential's lowest saddle for a stage, unless that fails. "], "molecules": {"Mo((CH3)3CN)2(N(CH3)2)2": {"spin": "singlet", "reacting_bonds": ["C–H 1.10 Å, order 0.95"], "charges_e": ["Mo +0.76", "C -0.07"], "dipole_D": 0.44, "symmetry_number": 2}, "OH": {"spin": "doublet", "dipole_D": 1.75, "symmetry_number": 1}, "Mo((CH3)3CN)2(CH3NCH2)(N(CH3)2)": {"spin": "doublet", "charges_e": ["Mo +0.75"], "dipole_D": 0.85, "symmetry_number": 1}, "H2O": {"spin": "singlet", "reacting_bonds": ["O–H 0.96 Å, order 1.00"], "dipole_D": 2.05, "symmetry_number": 2}}, "reaction_enthalpy_at_298_K_kJ_mol": {"ωB97M-V": -121.7, "PW6B95-D3(BJ)": -126.9, "PBE0-D3(BJ)": -124.2, "r²SCAN-D4": -130.0, "range": "8.3 kJ/mol, 7% of their mean size", "signs": "agree"}, "of_which_zero_point_kJ_mol": -3.6, "reaction_entropy_at_298_K_J_mol_K": 14.7, "ωB97M-V_reaction_free_energy_at_1_bar_kJ_mol": {"100 °C": -127.2, "200 °C": -128.9, "300 °C": -130.6, "400 °C": -132.4}, "paths": [{"whole_spin": "doublet", "tries": 88, "path": "The lowest found. A lower one may exist.", "stages": [{"no_barrier": "On the potential the free reactants can fall together into the products' complex with no barrier. ωB97X-D3(BJ) single points at 19 places on that approach, from +8 to -127 kJ/mol over those molecules in their lowest spins, show none over 4 kJ/mol, though one between two of them wouldn't show, and that functional and basis tend to bind more than ωB97M-V does."}], "lowest_complexes_found": [{"what": "the reactants' complex", "enthalpy_over_the_free_reactants_at_298_K_kJ_mol": {"ωB97M-V": -153.7, "PW6B95-D3(BJ)": -153.9, "PBE0-D3(BJ)": -149.7, "r²SCAN-D4": -168.7, "range": "19.0 kJ/mol, 12% of their mean size", "signs": "agree"}, "entropy_at_298_K_J_mol_K": -148.4, "parting": ["C–H 1.11 Å, order 0.91"], "forming": ["O–H 2.73 Å, order 0.00"], "other_bonds_between_the_two": ["Mo–O 2.01 Å, order 0.83"], "charge_on_the_first_reactants_atoms_e": 0.31, "spin_on_them": 0.98}]}], "rates": {"no_saddle": "The methods enter only by the reaction's free energy, so their agreement says nothing of the rate's error.", "°C": [100, 200, 300, 400], "log10_rate_constant_cm3_per_molecule_and_s": {"hard spheres": [-9.3, -9.2, -9.2, -9.1]}, "ωB97M-V_log10_chance_per_collision": [0.0, 0.0, 0.0, 0.0], "ωB97M-V_limited_at_300_°C_by": "the reactants' meeting, so this is only a ceiling, and the need to line up can make the real rate far lower"}, "run_times": ["search over shapes, conformers and spins, with the learned potential OrbMol-v2, 2 runs (46 to 47 atoms): 369 to 395 s each on 16 vCPUs (AMD EPYC).", "ωB97X-D3(BJ) relaxations and vibrations, and single points in four functionals, in PySCF, 2 runs (46 to 47 atoms): 9,578 to 13,246 s each on 32 vCPUs (AMD EPYC, Intel Xeon).", "search over shapes, conformers and spins, with the learned potential OrbMol-v2, 2 runs (2 to 3 atoms): 9 to 13 s each on 4 vCPUs (Intel Xeon).", "ωB97X-D3(BJ) relaxations and vibrations, and single points in four functionals, in PySCF, 2 runs (2 to 3 atoms): 7 to 18 s each on 4 vCPUs (AMD EPYC).", "search for a reaction's path, with the learned potential OrbMol-v2 (49 atoms): 3,784 s on 16 vCPUs (AMD EPYC).", "ωB97X-D3(BJ) single points along a path, in PySCF (49 atoms): 5,925 s on 32 vCPUs (AMD EPYC).", "ωB97X-D3(BJ) relaxation of a complex, its vibrations, and single points in four functionals, in PySCF (49 atoms): 24,306 s on 32 vCPUs (AMD EPYC)."]}